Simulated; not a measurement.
{"formula": "YMnNiC2", "space_group": "I-4m2", "property": "Bader charges", "method": {"name": "r²SCAN, with Bader's analysis of the density", "program": "our DFT code", "known_error": "In our tests on over 100 crystals, our DFT code's and VASP's mean charges of an element differed by 0.01 e in the median, and by about 0.3 e at most, in perchlorates, where our DFT code's match a calculation with all the electrons."}, "notes": ["A Bader charge is not an oxidation state: in a salt it's usually smaller, and in an alloy it also counts how the atoms share the space.", "Our own script averages the atoms' charges, and gives any maximum of the density on a bond between two like atoms of a non-metal or metalloid to those atoms.", "Electrons between the atoms, as in an electride, count as an atom's unless the density has a maximum there."], "structure": {"cell": {"a": 3.374, "c": 9.964}, "sites": [["Y", "2a", 0, 0, 0], ["Mn", "2c", 0, 0.5, 0.25], ["Ni", "2d", 0, 0.5, 0.75], ["C", "4e", 0, 0, 0.3486]], "relaxed_in": "r²SCAN", "starting_structure": "a guess, made by putting other elements into a known structure and scaling its cell"}, "values": {"mean_charges_e": {"Y": 1.77, "Mn": 0.75, "Ni": 0.23, "C": -1.37}, "mean_basin_volumes_Å3": {"Y": 14.2, "Mn": 9.0, "Ni": 9.6, "C": 12.0}}, "ground_state": {"method": "r²SCAN", "program": "our DFT code", "energy_above_hull_meV_per_atom": 255, "magnetic_order": "none"}, "run_times": {"this_property": ["Our DFT code, r²SCAN single point with Bader charges (5 atoms, 1,728 k-points): 19 s on 4 vCPUs (AMD EPYC)."]}}